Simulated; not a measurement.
{"title": "Ordered monolayers of R–SH (R = 1H,1H,2H,2H-perfluorohexyl) on bare Cu(100)", "method": "Plane-wave PAW DFT in VASP 6.6.1, at 0 K with no vibrations. rev-vdW-DF2 relaxed the structures, and r²SCAN+rVV10, optB88-vdW and BEEF-vdW are single points on those. The three vdW-DFs use VASP's recommended PAW datasets at 500 eV, and r²SCAN+rVV10 harder ones at 600 eV. The single points have real-space projectors, a dipole correction and on a metal a finer mesh of k-points than the relaxations. Smearing is Gaussian, of 0.15 eV on a metal and otherwise 0.03, and energies are extrapolated to none. At each density, rigid molecules with extended chains were packed from random starts, the learned potential PET-MAD-S with D3 relaxed and varied the best of those, and DFT relaxed the lowest few. The free molecule is the lowest of up to four conformers, with its chain extended.", "known_errors": "This kind of calculation missed our marks against measured monolayers, each of which was compared at its measured density, or else at the one with the lowest energy per molecule. For 33 layers the change of work function was off by 0.5 to 0.6 eV (69 to 87%, by the functional), mostly too negative, which is about as poor as guessing one value. Only 8 of those were measured from a clean face, and there rev-vdW-DF2 was off by 0.4 eV (56%). The tilts of 22 were off by 23° (109%), mostly too large. The thicknesses of 13 were off by 18%, and the densities of 18 by 19%, both mostly too small. The energies are unchecked. A second, harder search of 55 random layers found a packing over 0.1 eV lower for 3 of them, by up to 0.3 eV (16%). It moved their changes of work function, which depend strongly on the packing, by about 0.14 eV (12%) on average, and by up to 1.6 eV. Finer k-points moved 16 layers' energies by at most 0.02 eV (0.3% on average). The layer is a perfect crystal with at most three molecules in its cell, on a flat face. So small a cell can space the heads unevenly, which overstates a layer's crowding. A real layer has disordered chains, domains and pinholes, and may rebuild the face, as thiolates do on Cu, Ag and Au by binding adatoms. The search started from the stated form of the head, with acidic protons free to move, so another form may be lower. No barrier to forming the layer, or to its falling apart, was calculated. The energies leave out the entropy that a gas loses on binding, and any solvent, so they don't by themselves say which density forms. ", "face": {"name": "bare Cu(100)", "made": "The slab was cut from the bulk crystal, with 4 atomic layers. The lowest 2 are held at the bulk's places. It keeps the lattice constants of r²SCAN+rVV10, and was relaxed again in each layer's own cell."}, "molecule": {"formula": "C₆H₅F₉S", "smiles": "SCCC(F)(F)C(F)(F)C(F)(F)C(F)(F)F", "R": "1H,1H,2H,2H-perfluorohexyl"}, "equation": "R–SH → RS* + ½ H₂", "notation": "* marks what is on the face, and a negative energy is downhill from the clean face and the gas. A tilt is from the face's normal, and the thickness runs from the clean face's highest atom to each molecule's highest, both other than H, and is averaged over the cell's molecules. The change of work function is that of the vacuum level over the face, against that under the slab.", "layers": [{"molecules_per_nm²": 3.16, "area_per_molecule_Å²": 31.7, "molecules_in_the_cell": 1, "k_points": "7×7", "energy_of_the_equation_per_molecule_eV": {"rev-vdW-DF2": -1.84, "r²SCAN+rVV10": -2.25, "optB88-vdW": -2.04, "BEEF-vdW": -1.51}, "energy_per_area_in_rev-vdW-DF2_eV_per_nm²": -5.8, "change_of_work_function_eV": {"rev-vdW-DF2": 0.11, "r²SCAN+rVV10": 0.07, "optB88-vdW": 0.11, "BEEF-vdW": 0.27}, "work_function_of_the_clean_slab_eV": {"rev-vdW-DF2": 4.81, "r²SCAN+rVV10": 4.66, "optB88-vdW": 4.87, "BEEF-vdW": 4.73}, "tilt_of_each_tail_degrees": [49], "thickness_Å": 8.3, "gauche_bonds_within_the_cell's_tails": 0, "each_molecule's_bonds_to_the_face_Å": ["S–Cu 2.31, S–Cu 2.32, S–Cu 2.39, S–Cu 2.46"], "packings_relaxed_with_the_potential": 57, "DFT's_other_packings_above_it_eV_per_molecule": [0.02, 0.05]}, {"molecules_per_nm²": 2.63, "area_per_molecule_Å²": 38.0, "molecules_in_the_cell": 1, "k_points": "6×8", "energy_of_the_equation_per_molecule_eV": {"rev-vdW-DF2": -1.89, "r²SCAN+rVV10": -2.29, "optB88-vdW": -2.05, "BEEF-vdW": -1.53}, "energy_per_area_in_rev-vdW-DF2_eV_per_nm²": -5.0, "change_of_work_function_eV": {"rev-vdW-DF2": -0.72, "r²SCAN+rVV10": -0.75, "optB88-vdW": -0.69, "BEEF-vdW": -0.58}, "work_function_of_the_clean_slab_eV": {"rev-vdW-DF2": 4.81, "r²SCAN+rVV10": 4.67, "optB88-vdW": 4.84, "BEEF-vdW": 4.73}, "tilt_of_each_tail_degrees": [59], "thickness_Å": 7.9, "gauche_bonds_within_the_cell's_tails": 0, "each_molecule's_bonds_to_the_face_Å": ["S–Cu 2.30, S–Cu 2.32, S–Cu 2.33, S–Cu 2.34"], "packings_relaxed_with_the_potential": 69, "DFT's_other_packings_above_it_eV_per_molecule": [0.01, 0.07]}, {"molecules_per_nm²": 2.25, "area_per_molecule_Å²": 44.4, "molecules_in_the_cell": 1, "k_points": "5×7", "energy_of_the_equation_per_molecule_eV": {"rev-vdW-DF2": -1.9, "r²SCAN+rVV10": -2.32, "optB88-vdW": -2.09, "BEEF-vdW": -1.52}, "energy_per_area_in_rev-vdW-DF2_eV_per_nm²": -4.3, "change_of_work_function_eV": {"rev-vdW-DF2": -0.63, "r²SCAN+rVV10": -0.67, "optB88-vdW": -0.6, "BEEF-vdW": -0.52}, "work_function_of_the_clean_slab_eV": {"rev-vdW-DF2": 4.81, "r²SCAN+rVV10": 4.65, "optB88-vdW": 4.83, "BEEF-vdW": 4.73}, "tilt_of_each_tail_degrees": [69], "thickness_Å": 6.9, "gauche_bonds_within_the_cell's_tails": 0, "each_molecule's_bonds_to_the_face_Å": ["S–Cu 2.29, S–Cu 2.33, S–Cu 2.33, S–Cu 2.36"], "packings_relaxed_with_the_potential": 60, "DFT's_other_packings_above_it_eV_per_molecule": [0.02, 0.04]}], "between_the_densities": {"molecules_per_nm²_with_the_lowest_energy_per_molecule": {"rev-vdW-DF2": 2.25, "r²SCAN+rVV10": 2.25, "optB88-vdW": 2.25, "BEEF-vdW": 2.63}, "one_density_is_within_0.05_eV_of_the_lowest_in_every_method": true, "energy_of_each_added_molecule_eV": {"from 2.25 to 2.63 per nm²": {"rev-vdW-DF2": -1.8, "r²SCAN+rVV10": -2.1, "optB88-vdW": -1.8, "BEEF-vdW": -1.6}, "from 2.63 to 3.16 per nm²": {"rev-vdW-DF2": -1.6, "r²SCAN+rVV10": -2.0, "optB88-vdW": -2.0, "BEEF-vdW": -1.4}}, "note": "An added molecule's energy is a small difference between two layers, which magnifies their errors several times."}, "structure_of_one_layer": {"molecules_per_nm²": 3.16, "cell_Å": [[-5.035, 2.518, 0.0], [-2.518, -5.035, 0.0], [0.0, 0.0, 36.0]], "atoms_Å": ["Cu -3.78 -1.26 1.00 held", "Cu -2.52 0.00 2.78 held", "Cu -3.77 -3.78 4.61", "Cu -2.58 -2.54 6.45", "Cu -3.78 1.26 1.00 held", "Cu -5.04 -2.52 2.78 held", "Cu -3.77 -1.24 4.63", "Cu -2.52 0.04 6.46", "Cu -1.26 -1.26 1.00 held", "Cu 0.00 0.00 2.78 held", "Cu -6.31 -1.24 4.64", "Cu -5.01 -0.03 6.47", "Cu -3.78 -3.78 1.00 held", "Cu -2.52 -2.52 2.78 held", "Cu -1.26 -1.27 4.58", "Cu 0.04 0.01 6.41", "Cu -6.29 -1.26 1.00 held", "Cu -5.04 0.00 2.78 held", "Cu -3.77 1.24 4.62", "Cu -5.04 -2.51 6.38", "S -1.22 -1.15 7.96", "C -0.96 -0.28 9.59", "C 0.52 -0.26 9.96", "C 0.74 0.58 11.20", "F -0.08 0.16 12.22", "F 0.42 1.91 10.94", "C 2.21 0.55 11.73", "F 2.59 -0.76 11.86", "F 3.00 1.14 10.76", "C 2.48 1.27 13.09", "F 1.70 0.70 14.06", "F 2.15 2.59 12.96", "C 3.95 1.20 13.62", "F 4.03 1.95 14.74", "F 4.30 -0.07 13.92", "F 4.81 1.70 12.70", "H -1.35 0.74 9.45", "H -1.56 -0.81 10.34", "H 1.13 0.17 9.14", "H 0.88 -1.29 10.15"]}, "run_times": ["rev-vdW-DF2 relaxation of a molecule in VASP, with the learned potential PET-MAD-S choosing the steps (21 atoms): 427 s on 32 vCPUs (AMD EPYC).", "single points of a molecule in VASP, in rev-vdW-DF2, optB88-vdW, BEEF-vdW (21 atoms): 1,040 s on 32 vCPUs (AMD EPYC).", "single points of a molecule in VASP, in r²SCAN+rVV10 (21 atoms): 209 s on 32 vCPUs (AMD EPYC).", "rev-vdW-DF2 relaxation of a molecule in VASP, with the learned potential PET-MAD-S choosing the steps (2 atoms): 160 s on 8 vCPUs (AMD EPYC).", "single points of a molecule in VASP, in rev-vdW-DF2, optB88-vdW, BEEF-vdW (2 atoms): 206 s on 8 vCPUs (AMD EPYC).", "single points of a molecule in VASP, in r²SCAN+rVV10 (2 atoms): 183 s on 8 vCPUs (AMD EPYC).", "search over packings with the learned potential PET-MAD-S and D3, 3 runs (40 to 48 atoms): 187 to 292 s each on 16 vCPUs (AMD EPYC, Intel Xeon).", "rev-vdW-DF2 relaxation in VASP, with the learned potential PET-MAD-S choosing the steps, 17 runs (20 to 48 atoms): 717 to 3,907 s each on 16 vCPUs (AMD EPYC, Intel Xeon).", "single points in VASP, in rev-vdW-DF2, optB88-vdW, BEEF-vdW, 10 runs (20 to 48 atoms): 1,402 to 4,050 s each on 16 vCPUs (AMD EPYC, Intel Xeon).", "single points in VASP, in r²SCAN+rVV10, 6 runs (20 to 48 atoms): 721 to 2,341 s each on 32 vCPUs (AMD EPYC).", "single points in VASP, in rev-vdW-DF2, with spin, 3 runs (40 to 48 atoms): 646 to 1,010 s each on 16 vCPUs (AMD EPYC, Intel Xeon)."]}